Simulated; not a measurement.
{"formula": "Ba3ScP3", "space_group": "Pnma", "property": "band gap", "method": {"name": "HSE06, without phonons or spin–orbit coupling, but for the values that name the coupling", "program": "dft", "known_error": "In our tests on 150 semiconductors to which it gave 1 to 4 eV, HSE06 missed the measured gap by 0.3 eV on average, and was up to about 1 eV too narrow in ionic ones."}, "notes": ["Coordinates of k are in the reciprocal axes of the conventional cell."], "structure": {"cell": {"a": 13.378, "b": 4.563, "c": 14.468}, "sites": [["Ba", "4c", 0.0808, 0.25, 0.1007], ["Ba", "4c", 0.2698, 0.25, 0.2966], ["Ba", "4c", 0.3561, 0.25, 0.9981], ["Sc", "4c", 0.051, 0.25, 0.705], ["P", "4c", 0.0317, 0.25, 0.3462], ["P", "4c", 0.0903, 0.25, 0.8781], ["P", "4c", 0.2266, 0.25, 0.6315]], "relaxed_in": "r²SCAN+rVV10", "starting_structure": "a guess, made by putting other elements into another crystal's structure, and relaxing or resizing it with learned potentials"}, "values": {"band_gap_eV": 1.68, "gap_type": "indirect", "valence_top_at": "Γ", "conduction_bottom_at": "zone-boundary point k = (0, 0.5, 0.5)", "least_direct_gap_eV": 1.73, "least_direct_gap_at": "Γ", "band_gap_with_spin_orbit_eV": 1.68}, "ground_state": {"method": "r²SCAN+rVV10", "program": "dft", "energy_above_hull_meV_per_atom": 0, "band_gap_eV": 1.29, "magnetic_order": "none"}, "notes_on_the_results": {"notes": ["Spin–orbit coupling doesn't change the gap in r²SCAN on this structure, and so is taken not to change HSE06's."]}, "run_times": {"this_property": ["HSE06 single point with band energies (28 atoms, 6 k-points, bands at 8 k-points): 23 s on 32 vCPUs (AMD EPYC).", "r²SCAN single point (28 atoms, 12 k-points): 21 s on 4 vCPUs (Intel Xeon).", "r²SCAN single point (28 atoms, 60 k-points): 16 s on 16 vCPUs (AMD EPYC).", "r²SCAN single point with band energies, 2 runs (28 atoms, 12 k-points): 28 s (bands at 33 k-points) and 54 s (bands at 77 k-points) on 16 vCPUs (AMD EPYC).", "r²SCAN+SOC single point with band energies (28 atoms, 12 k-points, with a search for the band edges over many further k-points): 62 s on 16 vCPUs (AMD EPYC).", "Together these used 56 vCPU-minutes.", "Of these, the runs added for a study of the band edges with spin–orbit coupling (methods run: r²SCAN, r²SCAN+SOC) used 44 vCPU-minutes.", "A calculation may also rest on runs that weren't added for it."]}}